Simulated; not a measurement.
{"material": "P4/mcc NbTe₄(110) on I-42m Cu₂CdSnTe₄(101)", "family": "metals on semiconductors and insulators", "design": {"substrate": "Cu2CdSnTe4", "film": "NbTe4", "fit": 1}, "method": "One abrupt interface between two stoichiometric slabs in vacuum, at 0 K, with the film strained to the substrate. Indices are on the axes of each space group's standard setting. Each crystal was relaxed beforehand in r²SCAN+rVV10 in VASP. The learned potential PET-MAD ranked its faces and endings, and with D3 chose the arrangement, and but for magnetic metals and some other magnets set the film's thinning and inner displacements and each slab's far face, which DFT holds as they are. r²SCAN+rVV10 in our DFT code (PAW, 480 eV, dipole correction) relaxed up to 6 Å on each side of the interface, and the same atoms of each slab alone, for up to three pairs of endings. The values are those of the pair with the highest work of separation less the cost of its two cuts, which is the potential's less what the bare slabs gain in DFT. Band edges are those of the unstrained bulk crystals in HSE06, plus any spin–orbit shift from r²SCAN in VASP, lined up by the atoms' potentials in each slab's middle, and followed to the interface along any field there.", "check_against_measurements": {"summary": "The barriers were compared with published measurements on 249 pairs, whatever face was measured and with a pair's two barriers related by its measured gap, and were 0.45 eV off for electrons and 0.53 for holes (root mean square), with the largest misses on wide gaps. Their differences between two substrates under one metal beat predicting none, though for electrons only narrowly without the gaps of over 5 eV, but those between two metals on one substrate didn't: they were 0.44 eV off against 0.38, though 70% of those measured at 0.2 eV or more had the right sign. The works were compared with those of 62 pairs, mostly from liquid drops on ceramics or glass and then raised by 28% (the median by which the solid metals' calculated surface energies exceed their liquids' measured surface tensions), and were 0.76 J/m² too high on average, most of all on nitrides, SiC and diamond, and their differences were worse than predicting none (1.04 against 0.54 J/m²). The dipole is unchecked. Where two metals' barriers were calculated to differ by 0.65 eV or more, the measured difference was typically a third of that, so a ranking of metals is the calculation's, and may not hold in real contacts. The 25 electron barriers that were calculated at 0.6 eV or less, with 1.5 eV or more for holes, were 0.5 eV too low on average. About a fifth of the library was added after this comparison: most of its magnets, ordered alloys and semimetals, every crystal of over 24 atoms, and those with Pr, Nd or a noble gas. Eleven electron barriers with those metals, seven of them Cr's, were then 0.77 eV off, or 0.43 without Cr on BN, which was 2.2 eV too low. Three more were stopped unfinished.", "properties": {"electron barrier": {"bar": "missed, with an error in a change of substrate of 0.63 eV, against a bar of 0.40 and 1.31 for predicting no change", "least_change_taken_as_resolved": "0.65 eV"}, "hole barrier": {"bar": "missed, with an error in a change of substrate of 0.80 eV, against a bar of 0.40 and 1.71 for predicting no change", "least_change_taken_as_resolved": "0.8 eV"}}, "failed": {"a barrier's change between two metals on one substrate": "an error of 0.44 eV, against a bar of 0.40 and 0.38 for predicting no change", "work of separation": "an error in a change of 1.04 J/m², against a bar of 0.45 and 0.54 for predicting no change"}}, "known_limit": "Against measurements of liquid metals on crystals with a gap, this method's works of separation did worse than predicting no change. They are those of ideal, clean faces, and can be many times the measured ones, above all on diamond, SiC and nitrides. Our DFT code often warns that a k-mesh, which is shifted off Γ, lacks the crystal's symmetry. For 107 bulk crystals with that warning, the HSE06 gaps were within 0.1 eV of VASP's. Its effect on the slabs is untested.", "warnings": ["Spin–orbit coupling may close or invert Cu₂CdSnTe₄'s gap, which these edges don't allow for, so they may be out by a few tenths of an eV.", "Nothing tests whether the two crystals would react, or whether this interface could be grown. Other faces, endings or oxygen contents can give very different values."], "caution": "Some of these results are doubtful; see the notes after them.", "substrate": {"formula": "Cu2CdSnTe4", "space_group": "I-42m", "lattice_lengths_A": [6.214, 6.214, 12.35], "face": "(101)", "cells_in_the_ending": 1, "outer_planes_before_relaxing": "Te, Sn at 0.6 Å, Te at 1.2 Å, Cu at 2.0 Å", "hse06_gap_eV": 0.51, "r2scan_rvv10_gap_without_spin_orbit_coupling_eV": 0.17, "spin_orbit_coupling_included": true, "bare_ionisation_energy_eV": 5.11, "bare_electron_affinity_eV": 4.6}, "film": {"formula": "NbTe4", "space_group": "P4/mcc", "lattice_lengths_A": [6.55, 6.55, 6.895], "face": "(110)", "cells_in_the_ending": 1, "outer_planes_before_relaxing": "Te₂, Te₂ at 1.3 Å, Nb₂ at 2.2 Å", "note": "The lattice lengths are the unstrained crystal's, and the bare levels the strained film's.", "bare_work_function_eV": 4.01}, "fit": "2 cells of NbTe₄(110) on 3 of Cu₂CdSnTe₄(101), with [1-1-1] along [1-3-1], in 128.9 Å² and 156 atoms; the film is strained by +0.6% and +0.3% in the plane and −0.1% along its normal", "values": {"electron_barrier_eV": 0.38, "hole_barrier_eV": 0.13, "work_of_separation_J_per_m2": 0.39, "shortest_distance_across_A": 2.86, "interface_dipole_eV": -0.97}, "standard_errors": {"electron_barrier_eV": 0.2, "hole_barrier_eV": 0.2, "interface_dipole_eV": 0.2}, "definitions": {"electron_barrier_eV": "The substrate's conduction edge less the Fermi level.", "hole_barrier_eV": "The Fermi level less the substrate's valence edge.", "work_of_separation_J_per_m2": "The energy to part the interface into two relaxed slabs, with the film still strained.", "shortest_distance_across_A": "The shortest distance between an atom of the substrate and one of the film.", "interface_dipole_eV": "How far joining raises the film's levels against the substrate's, from where a common vacuum level puts them.", "standard_errors": "Rough allowances for tied endings, a field in a slab, charge in r²SCAN's bands or a semimetal's gap on the k-mesh. They aren't statistical, and leave out the method's own error."}, "search": ["the learned potential PET-MAD, with D3's dispersion, relaxed 32 placings of 2 pairs of endings, and has a work of separation of 0.34 J/m² for this one", "Cu₂CdSnTe₄ ends, before relaxing and in one cell of its face, in Te, Sn at 0.6 Å, Te at 1.2 Å, Cu at 2.0 Å", "NbTe₄ ends, before relaxing and in one cell of its face, in Te₂, Te₂ at 1.3 Å, Nb₂ at 2.2 Å"], "other_endings": ["in the same DFT with Cu₂CdSnTe₄ ending in Cu, Te at 0.8 Å, Cd at 1.4 Å, Te at 2.0 Å, which ranks 0.09 J/m² behind: electron barrier 0.15 eV, hole barrier 0.37 eV, dipole −0.81 eV and work of separation 0.33 J/m² (its joined cell's furthest atom, of Cu, moved 1.21 Å; less sure, for charge in r²SCAN's own bands, a rearranged joined cell and a rearranged bare slab)"], "bonding": "shortest distance across 2.86 Å (Te–Te, the film's atom first); contacts within 1.17 times their covalent radii and 0.7 Å of both atoms' shortest: Te–Te 3.1 per nm² at 2.86–3.11 Å, Te–Sn 2.3 per nm² at 2.89–3.24 Å", "structure": {"cell_A": [[9.32, 6.913, 0.0], [-9.32, 6.913, 0.0], [0.0, 0.0, 50.4]], "symbols": "Cu Te Cd Te Cu Te Sn Te Cu Te Cd Te Cu Te Sn Te Cu Te Cd Te Cu Te Sn Te Cu Te Cd Te Cu Te Sn Te Cu Te Cd Te Cu Te Sn Te Cu Te Cd Te Cu Te Sn Te Cu Te Cd Te Cu Te Sn Te Cu Te Cd Te Cu Te Sn Te Cu Te Cd Te Cu Te Sn Te Cu Te Cd Te Cu Te Sn Te Cu Te Cd Te Cu Te Sn Te Cu Te Cd Te Cu Te Sn Te Te Te Te Te Nb Nb Te Te Te Te Te Te Te Te Nb Nb Te Te Te Te Te Te Te Te Nb Nb Te Te Te Te Te Te Te Te Nb Nb Te Te Te Te Te Te Te Te Nb Nb Te Te Te Te Te Te Te Te Nb Nb Te Te Te Te", "substrate_atoms": 96, "positions_from_the_learned_potential_A": [[0.28, 12.81, 8.12], [-1.06, 7.3, 7.25], [3.71, 9.01, 8.81], [-4.8, 4.84, 9.12], [-6.44, 6.87, 9.64], [1.51, 8.65, 10.55], [0.03, 10.96, 11.17], [-7.79, 6.31, 11.77], [3.11, 8.21, 12.55], [-1.54, 10.09, 13.33], [-6.21, 5.45, 13.94], [1.57, 7.72, 14.55], [0.0, 9.6, 15.33], [1.54, 11.5, 16.13], [0.0, 13.76, 16.72], [-1.57, 9.1, 17.3], [3.11, 11.0, 18.1], [-4.65, 5.97, 18.88], [-0.0, 8.24, 19.49], [1.57, 10.51, 20.1], [0.0, 12.39, 20.88], [-1.57, 7.38, 21.68], [3.11, 9.64, 22.27], [-4.67, 4.98, 22.86], [-6.24, 6.84, 23.65], [1.53, 8.78, 24.42], [0.04, 11.12, 25.05], [-7.61, 6.32, 25.74], [3.08, 8.36, 26.42], [-1.68, 10.09, 27.01], [-6.47, 5.37, 28.34], [1.69, 7.71, 28.56], [3.39, 5.9, 8.12], [-7.27, 7.3, 7.25], [-2.5, 9.01, 8.81], [-1.69, 11.76, 9.12], [5.99, 6.87, 9.64], [-4.7, 8.65, 10.55], [3.13, 4.05, 11.17], [4.64, 6.31, 11.77], [-3.11, 8.21, 12.55], [1.57, 3.18, 13.33], [6.21, 5.45, 13.94], [-4.65, 7.72, 14.55], [3.11, 2.69, 15.33], [4.65, 4.58, 16.13], [3.11, 6.84, 16.72], [1.54, 2.19, 17.3], [-3.11, 11.0, 18.1], [7.78, 5.97, 18.88], [-6.21, 8.24, 19.49], [4.67, 3.6, 20.1], [3.11, 5.48, 20.88], [-7.78, 7.38, 21.68], [-3.11, 9.64, 22.27], [-1.57, 11.9, 22.86], [6.19, 6.86, 23.69], [-4.71, 8.76, 24.36], [3.13, 4.16, 25.06], [4.66, 6.43, 25.72], [-3.25, 8.14, 26.37], [1.74, 3.28, 27.34], [6.19, 5.38, 27.94], [-5.01, 7.89, 28.24], [-2.83, 5.9, 8.12], [5.16, 7.3, 7.25], [0.6, 2.09, 8.81], [1.41, 4.84, 9.12], [-0.22, 6.87, 9.64], [-1.6, 1.74, 10.55], [-3.08, 4.05, 11.17], [-1.57, 6.31, 11.77], [-0.0, 1.29, 12.55], [4.67, 10.09, 13.33], [0.0, 5.45, 13.94], [7.78, 7.72, 14.55], [-3.11, 2.69, 15.33], [-1.57, 4.58, 16.13], [-3.11, 6.84, 16.72], [4.65, 9.1, 17.3], [-0.0, 4.09, 18.1], [1.57, 5.97, 18.88], [6.21, 8.24, 19.49], [-1.54, 3.6, 20.1], [-3.11, 5.48, 20.88], [4.65, 7.38, 21.68], [-0.0, 2.72, 22.27], [1.54, 4.98, 22.86], [-0.01, 6.87, 23.67], [-1.57, 1.89, 24.4], [-3.18, 4.15, 25.14], [-1.51, 6.36, 25.7], [0.33, 1.54, 26.11], [4.57, 10.24, 27.27], [0.2, 5.53, 27.81], [8.01, 7.81, 27.97], [-2.69, 4.53, 43.14], [-1.52, 7.99, 43.15], [-0.14, 11.45, 42.16], [5.26, 7.99, 42.16], [-2.1, 6.27, 40.91], [-2.1, 9.72, 40.92], [-4.33, 4.53, 40.24], [0.13, 7.99, 40.24], [-1.24, 11.45, 38.74], [6.36, 7.99, 38.74], [1.66, 11.44, 38.67], [3.46, 7.98, 38.68], [-4.59, 4.53, 37.34], [0.39, 7.99, 37.34], [2.56, 6.26, 36.49], [2.56, 9.71, 36.49], [0.39, 11.45, 35.64], [4.73, 7.98, 35.64], [-5.89, 4.52, 34.34], [1.72, 7.99, 34.37], [-2.96, 4.43, 34.2], [-1.25, 8.01, 33.93], [0.16, 11.63, 32.61], [4.87, 7.9, 32.66], [-2.2, 5.95, 31.95], [-2.09, 10.06, 31.85], [-4.47, 4.54, 31.14], [0.0, 7.93, 31.21], [-0.66, 11.45, 29.9], [5.69, 8.07, 29.92], [-2.69, 11.45, 43.14], [7.8, 7.99, 43.15], [-0.14, 4.54, 42.16], [-4.06, 7.99, 42.16], [7.22, 6.27, 40.91], [-2.1, 2.81, 40.92], [4.99, 4.53, 40.24], [0.13, 1.08, 40.24], [-1.24, 4.53, 38.74], [-2.96, 7.99, 38.74], [1.66, 4.53, 38.67], [-5.86, 7.98, 38.68], [4.73, 4.53, 37.34], [0.39, 1.08, 37.34], [-6.76, 6.26, 36.49], [2.56, 2.8, 36.49], [0.39, 4.54, 35.64], [-4.59, 7.98, 35.64], [3.42, 4.53, 34.3], [-7.62, 7.99, 34.31], [-2.96, 11.54, 34.06], [-1.28, 1.06, 34.02], [0.02, 4.38, 32.57], [-4.17, 8.04, 32.64], [7.16, 6.34, 31.83], [-2.29, 2.71, 31.88], [5.15, 4.58, 30.66], [-0.21, 1.16, 30.63], [-1.85, 4.5, 29.56], [-2.64, 7.97, 29.86]], "relaxed_positions_A": [[0.28, 12.81, 8.12], [-1.06, 7.3, 7.25], [3.71, 9.01, 8.81], [-4.8, 4.84, 9.12], [-6.44, 6.87, 9.64], [1.51, 8.65, 10.55], [0.03, 10.96, 11.17], [-7.79, 6.31, 11.77], [3.11, 8.21, 12.55], [-1.54, 10.09, 13.33], [-6.21, 5.45, 13.94], [1.57, 7.72, 14.55], [0.0, 9.6, 15.33], [1.54, 11.5, 16.13], [0.0, 13.76, 16.72], [-1.57, 9.1, 17.3], [3.11, 11.0, 18.1], [-4.65, 5.97, 18.88], [0.0, 8.24, 19.49], [1.57, 10.51, 20.1], [0.0, 12.39, 20.88], [-1.57, 7.38, 21.68], [3.11, 9.64, 22.27], [-4.67, 4.98, 22.86], [-6.25, 6.83, 23.65], [1.52, 8.76, 24.42], [0.05, 11.12, 25.05], [-7.6, 6.3, 25.75], [3.07, 8.35, 26.41], [-1.68, 10.0, 26.98], [-6.47, 5.33, 28.35], [1.69, 7.65, 28.61], [3.39, 5.9, 8.12], [-7.27, 7.3, 7.25], [-2.5, 9.01, 8.81], [-1.69, 11.76, 9.12], [5.99, 6.87, 9.64], [-4.7, 8.65, 10.55], [3.13, 4.05, 11.17], [4.64, 6.31, 11.77], [-3.11, 8.21, 12.55], [1.57, 3.18, 13.33], [6.21, 5.45, 13.94], [-4.65, 7.72, 14.55], [3.11, 2.69, 15.33], [4.65, 4.58, 16.13], [3.11, 6.84, 16.72], [1.54, 2.19, 17.3], [-3.11, 11.0, 18.1], [7.78, 5.97, 18.88], [-6.21, 8.24, 19.49], [4.67, 3.6, 20.1], [3.11, 5.48, 20.88], [-7.78, 7.38, 21.68], [-3.11, 9.64, 22.27], [-1.57, 11.9, 22.86], [6.17, 6.85, 23.7], [-4.7, 8.74, 24.35], [3.13, 4.14, 25.04], [4.65, 6.42, 25.74], [-3.27, 8.07, 26.34], [1.75, 3.26, 27.31], [6.26, 5.33, 27.88], [-4.99, 7.85, 28.23], [-2.83, 5.9, 8.12], [5.16, 7.3, 7.25], [0.6, 2.09, 8.81], [1.41, 4.84, 9.12], [-0.22, 6.87, 9.64], [-1.6, 1.74, 10.55], [-3.08, 4.05, 11.17], [-1.57, 6.31, 11.77], [0.0, 1.29, 12.55], [4.67, 10.09, 13.33], [0.0, 5.45, 13.94], [7.78, 7.72, 14.55], [-3.11, 2.69, 15.33], [-1.57, 4.58, 16.13], [-3.11, 6.84, 16.72], [4.65, 9.1, 17.3], [0.0, 4.09, 18.1], [1.57, 5.97, 18.88], [6.21, 8.24, 19.49], [-1.54, 3.6, 20.1], [-3.11, 5.48, 20.88], [4.65, 7.38, 21.68], [0.0, 2.72, 22.27], [1.54, 4.98, 22.86], [-0.02, 6.86, 23.66], [-1.56, 1.87, 24.4], [-3.19, 4.13, 25.13], [-1.5, 6.32, 25.68], [0.35, 1.51, 26.1], [4.56, 10.22, 27.24], [0.18, 5.49, 27.82], [7.99, 7.8, 27.93], [-2.69, 4.58, 43.19], [-1.52, 8.04, 43.2], [-0.14, 11.5, 42.21], [5.26, 8.04, 42.21], [-2.1, 6.32, 40.96], [-2.1, 9.77, 40.96], [-4.33, 4.58, 40.29], [0.13, 8.04, 40.29], [-1.24, 11.5, 38.79], [6.36, 8.04, 38.79], [1.66, 11.49, 38.72], [3.46, 8.03, 38.72], [-4.59, 4.58, 37.38], [0.39, 8.04, 37.38], [2.56, 6.31, 36.53], [2.56, 9.76, 36.53], [0.39, 11.5, 35.69], [4.73, 8.03, 35.68], [-5.86, 4.57, 34.4], [1.68, 8.04, 34.43], [-2.94, 4.45, 34.21], [-1.27, 8.03, 33.9], [0.19, 11.65, 32.64], [4.87, 7.89, 32.69], [-2.19, 5.93, 31.92], [-2.03, 10.07, 31.85], [-4.51, 4.53, 31.17], [0.04, 7.94, 31.23], [-0.64, 11.52, 29.9], [5.68, 8.07, 29.95], [-2.69, 11.5, 43.19], [7.8, 8.04, 43.2], [-0.14, 4.59, 42.21], [-4.06, 8.04, 42.21], [7.22, 6.32, 40.96], [-2.1, 2.86, 40.96], [4.99, 4.58, 40.29], [0.13, 1.13, 40.29], [-1.24, 4.58, 38.79], [-2.96, 8.04, 38.79], [1.66, 4.58, 38.72], [-5.86, 8.03, 38.72], [4.73, 4.58, 37.38], [0.39, 1.13, 37.38], [-6.76, 6.31, 36.53], [2.56, 2.85, 36.53], [0.39, 4.59, 35.69], [-4.59, 8.03, 35.68], [3.43, 4.58, 34.37], [-7.6, 8.04, 34.35], [-2.94, 11.56, 34.03], [-1.26, 1.08, 34.01], [0.02, 4.38, 32.62], [-4.11, 8.06, 32.63], [7.19, 6.37, 31.82], [-2.31, 2.74, 31.9], [5.2, 4.6, 30.61], [-0.21, 1.2, 30.62], [-1.91, 4.47, 29.54], [-2.64, 7.98, 29.87]], "largest_force_eV_per_A": 0.032}, "notes_on_the_results": {"warnings": ["The Fermi level has reached r²SCAN's own valence band, whose carriers hold it back, so the barriers are less sure. The edges are read just behind the relaxed atoms."]}, "run_times": ["structure search with the learned potential PET-MAD and D3 (156 atoms): 199 s on 16 vCPUs (Intel Xeon).", "r²SCAN+rVV10 potentials and edges of a bulk crystal in our DFT code (8 atoms): 8 s on 16 vCPUs (AMD EPYC).", "HSE06 band edges of a bulk crystal in our DFT code (8 atoms): 22 s on 16 vCPUs (Intel Xeon).", "r²SCAN+rVV10 relaxation of a slab in our DFT code, 5 runs (60 to 156 atoms): 220 to 1,849 s each on 16 vCPUs (AMD EPYC, Intel Xeon).", "r²SCAN+rVV10 single point of a slab in our DFT code, 2 runs (156 atoms): 345 to 577 s each on 60 vCPUs (AMD EPYC).", "r²SCAN+rVV10 single point of a slab in our DFT code, 3 runs (60 to 96 atoms): 86 to 310 s each on 16 vCPUs (AMD EPYC, Intel Xeon)."]}